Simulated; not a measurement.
{"formula": "BaCa2Ge3O9", "space_group": "P-1", "property": "effective masses", "method": {"name": "r²SCAN without spin–orbit coupling or phonons, as the bare bands' conductivity masses, averaged over each edge's carriers at 300 K", "program": "The DFT code and BoltzTraP2 26.3.1", "known_error": "We have no test on bands as narrow as its holes', whose masses depend strongly on the functional, and whose real carriers often hop as small polarons, while in our tests the electrons' masses of 12 semiconductors were 8% off HSE06's."}, "notes": ["A carrier's mass is the harmonic mean over directions.", "The distance to the next band is the least at one k-point, among the states within 0.1 eV of the edge.", "Coordinates of k are in the reciprocal axes of the conventional cell.", "The remaining notes are on the crystal's structure and ground state.", "The gap in r²SCAN is typically 20 to 30% too narrow, by our tests."], "structure": {"cell": {"a": 6.88, "b": 6.931, "c": 9.813, "alpha": 87.72, "beta": 69.62, "gamma": 78.17}, "sites": [["Ba", "2i", 0.1725, 0.4528, 0.1478], ["Ca", "2i", 0.2175, 0.9437, 0.8264], ["Ca", "2i", 0.2884, 0.2105, 0.4818], ["Ge", "2i", 0.2163, 0.736, 0.4865], ["Ge", "2i", 0.2977, 0.944, 0.1855], ["Ge", "2i", 0.3759, 0.4141, 0.7723], ["O", "2i", 0.0018, 0.6535, 0.599], ["O", "2i", 0.1223, 0.865, 0.3514], ["O", "2i", 0.1533, 0.0242, 0.0751], ["O", "2i", 0.208, 0.6139, 0.8775], ["O", "2i", 0.2344, 0.2644, 0.7273], ["O", "2i", 0.3386, 0.8766, 0.5592], ["O", "2i", 0.4082, 0.5266, 0.3786], ["O", "2i", 0.4196, 0.1157, 0.2275], ["O", "2i", 0.4823, 0.714, 0.1142]], "relaxed_in": "r²SCAN", "starting_structure": "a guess, made by putting other elements into another crystal's structure, and relaxing or resizing it with learned potentials"}, "values": {"electron_mass_mₑ": 0.45, "electron_masses_by_direction_mₑ": {"at 9° from [1−10]": 0.44, "at 18° from the normal to the ab plane": 0.46, "at 18° from [111]": 0.47}, "electron_density_of_states_mass_mₑ": 0.45, "effective_density_of_conduction_states_at_300_K_per_cm3": 7.5e+18, "conduction_bottom_at": "Γ", "distance_to_the_next_conduction_band_eV": 1.33, "hole_mass_mₑ": 9.9, "hole_masses_by_direction_mₑ": {"at 8° from [110]": 4.1, "at 17° from [01−1]": 31, "at 30° from the normal to the bc plane": 39}, "hole_density_of_states_mass_mₑ": 11, "effective_density_of_valence_states_at_300_K_per_cm3": 9.4e+20, "valence_top_at": "zone-boundary point k = (0.5, 0.5, 0)", "distance_to_the_next_valence_band_eV": 0.22}, "ground_state": {"method": "r²SCAN", "program": "dft", "energy_above_hull_meV_per_atom": 0, "magnetic_order": "none"}, "run_times": {"this_property": ["r²SCAN single point with band energies, 5 runs (30 atoms, 24 k-points): from 21 s (bands at 74 k-points) to 63 s (bands at 304 k-points) on 16 vCPUs (AMD EPYC), summing to 3.6 min.", "BoltzTraP2, band interpolation and Boltzmann transport (30 atoms, 5 bands, 574 irreducible k-points): 6 s on 4 vCPUs (AMD EPYC).", "Together these used 59 vCPU-minutes."]}}